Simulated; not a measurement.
{"formula": "MgIr4Ga3", "space_group": "R-3m", "property": "plasma frequency and Fermi velocity", "method": {"name": "r²SCAN", "program": "The DFT code and BoltzTraP2 26.3.1", "known_error": "In our tests on 28 metals, its plasma frequencies missed the measured ones by 13% in the median and were mostly too high, most of all in the magnets Fe and FeSn, at 1.7 and 2.6 times the measured."}, "notes": ["BoltzTraP2 interpolated the bands from 213 irreducible k-points. The sums over the Fermi surface are at 300 K, without spin–orbit coupling. The plasma frequency is Drude's, unscreened. All electrons are taken to have one mean free path λ, which isn't calculated. Correlations that make electrons heavier are left out."], "values": {"plasma_frequency_eV": 5.35, "rms_fermi_velocity_1e5_m_per_s": 10.3, "resistivity_times_mean_free_path_1e-16_ohm_m2": 18.3, "lowest_plasma_frequency_eV": 4.91, "highest_plasma_frequency_eV": 5.55, "resistivity_times_mean_free_path_along_best_axis_1e-16_ohm_m2": 17.1, "resistivity_times_mean_free_path_along_worst_axis_1e-16_ohm_m2": 21.5}, "structure": {"cell": {"a": 4.29, "c": 20.949}, "sites": [["Mg", "3a", 0, 0, 0], ["Ir", "6c", 0, 0, 0.128], ["Ir", "6c", 0, 0, 0.3783], ["Ga", "3b", 0, 0, 0.5], ["Ga", "6c", 0, 0, 0.2536]], "relaxed_in": "r²SCAN", "starting_structure": "a guess, made by putting other elements into another crystal's structure, and relaxing or resizing it with learned potentials"}, "ground_state": {"method": "r²SCAN", "program": "dft", "energy_above_hull_meV_per_atom": 0, "magnetic_order": "none"}, "notes_on_the_results": {"notes": ["The plasma frequency is 5.55 eV in the ab plane and 4.91 along c, with a root mean square of 5.35. On their own k-mesh, these sums have 0.14 states per eV and atom at the Fermi level.", "The resistivity times λ is 17.1 × 10⁻¹⁶ Ω m² in the ab plane and 21.5 along c, with a harmonic mean of 18.3."]}, "run_times": {"this_property": ["r²SCAN single point with band energies (8 atoms, 500 k-points, bands at 98 k-points): 15 s on 4 vCPUs (AMD EPYC).", "r²SCAN single point with band energies, 2 runs (8 atoms, 500 k-points): 9 s (bands at 213 k-points) and 11 s (bands at 320 k-points) on 16 vCPUs (AMD EPYC).", "BoltzTraP2, band interpolation and Boltzmann transport, 2 runs (8 atoms, 4 bands): 7 s (98 irreducible k-points) and 8 s (213 irreducible k-points) on 4 vCPUs (AMD EPYC).", "Together these used 7.3 vCPU-minutes."]}}